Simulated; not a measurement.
{"formula": "RaAlH5", "space_group": "Pna2_1", "property": "band gap", "method": {"name": "HSE06, without phonons or spin–orbit coupling, but for the values that name the coupling", "program": "dft", "known_error": "In our tests on 150 semiconductors to which it gave 1 to 4 eV, HSE06 missed the measured gap by 0.3 eV on average, and was up to about 1 eV too narrow in ionic ones."}, "notes": ["HSE06's band edges were sought on its k-mesh, at points where the ground state's bands lie at or near their edges, and where its own levels pointed to a narrower gap. So a place that symmetry doesn't fix is usually taken from those bands, and is only rough.", "The change that spin–orbit coupling makes to the gap is from HSE06 made self-consistent with it.", "Coordinates of k are in the reciprocal axes of the conventional cell.", "The remaining notes are on the crystal's structure and ground state.", "Rough estimates, from structures that learned potentials relaxed, put some other structures of this formula higher, and DFT didn't calculate them.", "Nearly all the compounds of Ra from which the hull is built are copies of like elements' compounds, so a missing competing phase is likelier than usual."], "structure": {"cell": {"a": 9.403, "b": 7.2, "c": 5.186}, "sites": [["Ra", "4a", 0.1871, 0.1516, 0], ["Al", "4a", 0.0405, 0.6534, 0.0193], ["H", "4a", 0.0067, 0.5407, 0.3247], ["H", "4a", 0.0777, 0.7901, 0.7564], ["H", "4a", 0.0834, 0.8329, 0.2277], ["H", "4a", 0.1364, 0.3023, 0.5156], ["H", "4a", 0.2027, 0.5472, 0.0279]], "relaxed_in": "r²SCAN", "starting_structure": "a guess, made by putting other elements into another crystal's structure, with its cell estimated from like compounds, by learned potentials and a fit to DFT's volumes"}, "values": {"band_gap_eV": 3.76, "gap_type": "indirect", "valence_top_at": "near k = (0, 0, 0.4)", "conduction_bottom_at": "near k = (0.5, 0.26, 0.06)", "least_direct_gap_eV": 4.0, "least_direct_gap_at": "near k = (0, 0.08, 0.42)", "band_gap_with_spin_orbit_eV": 3.76, "least_direct_gap_with_spin_orbit_eV": 4.0}, "ground_state": {"method": "r²SCAN", "program": "dft", "energy_above_hull_meV_per_atom": 0, "band_gap_eV": 3.31, "band_gap_with_spin_orbit_eV": 3.31, "magnetic_order": "none"}, "run_times": {"this_property": ["HSE06 single point with band energies, 2 runs (28 atoms, 18 k-points): 27 s (bands at 3 k-points) and 46 s (bands at 7 k-points) on 16 vCPUs (Intel Xeon).", "HSE06+SOC single point with band energies (28 atoms, 18 k-points, bands at 3 k-points): 24 min on 32 vCPUs (Intel Xeon).", "Together these used 13 vCPU-hours."]}}